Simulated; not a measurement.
{"formula": "HfZr3Ag2", "space_group": "P4mm", "property": "orbital make-up of the electronic states", "method": {"name": "r²SCAN, with Löwdin's projections of the states", "program": "our DFT code", "known_error": "In our tests on 61 crystals, our DFT code and VASP agreed within 0.05 eV on a centre and 1 point on a share nine times in ten, but another choice of orbitals often changes a share by 10 to 60% of itself, and typically moves a centre by 0.1 eV, or by 0.3 for an early metal's d and 0.7 for a metal's p."}, "notes": ["Our DFT code projects the states on free atoms' orbitals, made orthogonal by Löwdin's method, and our own script averages over energy, so counts and shares are approximate.", "A shell's centre is the mean energy of the middle 80% of its filled states, over all its element's atoms, and its marks are the means around their 10% and 90% points. Its count includes its share of the bonds, so a formally empty shell has one too.", "Energies are from the Fermi level, and states are counted down to −12 eV, or −17 for Hf 5d and Zr 4d. A shell may have gaps between its marks, so its centre is a mean and needn't be a level. Weight in a distant band can pull a mark far out, and the centre too.", "Densities of states are of both spins, and are converged to about 5%, except beside narrow peaks and in dips. Those at the Fermi level are averaged over about 0.1 eV, so beside a steep edge they take in its tail.", "The rest of the states lies in shells that aren't named, such as most elements' outer s, or in no orbital, as between the atoms. Most metals' empty p shells aren't projected on, so their neighbours' counts and shares take in part of that weight.", "These states are calculated without spin–orbit coupling, which would split Hf 5d."], "values": {"filled_shells": {"Hf 5d": {"electrons_per_atom": 3.0, "centre_eV": -1.78, "lower_mark_eV": -4.7, "upper_mark_eV": -0.7}, "Zr 4d": {"electrons_per_atom": 3.1, "centre_eV": -1.62, "lower_mark_eV": -4.1, "upper_mark_eV": -0.6}, "Ag 4d": {"electrons_per_atom": 9.7, "centre_eV": -5.48, "lower_mark_eV": -6.0, "upper_mark_eV": -4.6}}, "states_at_the_fermi_level_per_eV_per_atom": 0.47, "mean_states_per_eV_per_atom_in_ranges_from_the_fermi_level": {"−1.5 to 0 eV": 0.88, "−0.3 to 0 eV": 0.41, "0 to 0.3 eV": 0.62, "0 to 1.5 eV": 1.05}, "shares_at_the_fermi_level_percent": {"Zr 4d": 49, "Hf 5d": 14, "Ag 4d": 2, "the rest": 35}, "states_at_the_fermi_level_per_eV_per_atom_of_its_element": {"Hf 5d": 0.38, "Zr 4d": 0.46, "Ag 4d": 0.032}}, "structure": {"cell": {"a": 3.251, "c": 11.978}, "sites": [["Hf", "1a", 0, 0, 0], ["Zr", "1a", 0, 0, 0.3237], ["Zr", "1b", 0.5, 0.5, 0.4997], ["Zr", "1b", 0.5, 0.5, 0.8285], ["Ag", "1a", 0, 0, 0.6635], ["Ag", "1b", 0.5, 0.5, 0.1566]], "relaxed_in": "r²SCAN", "starting_structure": "a guess, made by putting other elements into another crystal's structure, and relaxing or resizing it with learned potentials"}, "ground_state": {"method": "r²SCAN", "program": "our DFT code", "energy_above_hull_meV_per_atom": 0, "magnetic_order": "none"}, "notes_on_the_results": {"notes": ["Within 1.5 eV of the Fermi level the density of states, per eV and atom and averaged over about 0.1 eV, is highest (1.78) at the upper end of that range. Within 1.5 eV of the Fermi level it is lowest (0.35) at −0.35 eV."]}, "run_times": {"this_property": ["Our DFT code, r²SCAN single point with density of states (6 atoms, 363 k-points, 2,400-point k-mesh for the density of states): 60 s on 4 vCPUs (AMD EPYC)."]}}